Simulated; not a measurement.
{"formula": "Y2AgGe3", "space_group": "Fmmm", "property": "orbital make-up of the electronic states", "method": {"name": "r²SCAN, with Löwdin's projections of the states", "program": "our DFT code", "known_error": "In our tests on 61 crystals, our DFT code and VASP agreed within 0.05 eV on a centre and 1 point on a share nine times in ten, but another choice of orbitals often changes a share by 10 to 60% of itself, and typically moves a centre by 0.1 eV, or by 0.3 for an early metal's d and 0.7 for a metal's p."}, "notes": ["Our DFT code projects the states on free atoms' orbitals, made orthogonal by Löwdin's method, and our own script averages over energy, so counts and shares are approximate.", "A shell's centre is the mean energy of the middle 80% of its filled states, over all its element's atoms, and its marks are the means around their 10% and 90% points. Its count includes its share of the bonds, so a formally empty shell has one too.", "Energies are from the Fermi level, and states are counted down to −12 eV, or −17 for Y 4d, Ge 4s and Ge 4p. A shell may have gaps between its marks, so its centre is a mean and needn't be a level. Weight in a distant band can pull a mark far out, and the centre too.", "Densities of states are of both spins, and are converged to about 5%, except beside narrow peaks and in dips. Those at the Fermi level are averaged over about 0.1 eV, so beside a steep edge they take in its tail.", "The rest of the states lies in shells that aren't named, such as most elements' outer s, or in no orbital, as between the atoms. Most metals' empty p shells aren't projected on, so their neighbours' counts and shares take in part of that weight.", "The d shell of Y is wide enough to take in part of the neighbours' states, so its weight in the filled states and at the Fermi level can be too high."], "values": {"filled_shells": {"Y 4d": {"electrons_per_atom": 2.2, "centre_eV": -2.56, "lower_mark_eV": -8.2, "upper_mark_eV": -0.4}, "Ag 4d": {"electrons_per_atom": 9.7, "centre_eV": -6.2, "lower_mark_eV": -7.1, "upper_mark_eV": -4.9}, "Ge 4s": {"electrons_per_atom": 1.3, "centre_eV": -9.69, "lower_mark_eV": -12.0, "upper_mark_eV": -4.6}, "Ge 4p": {"electrons_per_atom": 3.0, "centre_eV": -3.74, "lower_mark_eV": -8.0, "upper_mark_eV": -1.4}}, "states_at_the_fermi_level_per_eV_per_atom": 0.25, "mean_states_per_eV_per_atom_in_ranges_from_the_fermi_level": {"−1.5 to 0 eV": 0.33, "−0.3 to 0 eV": 0.29, "0 to 0.3 eV": 0.31, "0 to 1.5 eV": 0.46}, "shares_at_the_fermi_level_percent": {"Y 4d": 64, "Ge 4p": 20, "Ge 4s": 5, "Ag 4d": 3, "the rest": 8}, "states_at_the_fermi_level_per_eV_per_atom_of_its_element": {"Y 4d": 0.49, "Ag 4d": 0.046, "Ge 4s": 0.024, "Ge 4p": 0.1}}, "structure": {"cell": {"a": 8.109, "b": 8.506, "c": 14.679}, "sites": [["Y", "8f", 0.25, 0.25, 0.25], ["Y", "8g", 0.242, 0, 0], ["Ag", "8i", 0, 0, 0.3338], ["Ge", "8i", 0, 0, 0.1656], ["Ge", "16m", 0, 0.2489, 0.4172]], "relaxed_in": "r²SCAN", "starting_structure": "a guess, made by putting other elements into a known structure and scaling its cell"}, "ground_state": {"method": "r²SCAN", "program": "our DFT code", "energy_above_hull_meV_per_atom": 86, "magnetic_order": "none"}, "notes_on_the_results": {"notes": ["Within 1.5 eV of the Fermi level the density of states, per eV and atom and averaged over about 0.1 eV, is highest (0.59) at +0.80 eV. Within 1.5 eV of the Fermi level it is lowest (0.22) at −1.15 eV."]}, "run_times": {"this_property": ["Our DFT code, r²SCAN single point with density of states (12 atoms, 7×7×7 k-mesh, 12×12×12 k-mesh for the density of states): 35 s on 16 vCPUs (AMD EPYC)."]}}